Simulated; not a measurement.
{"formula": "Pt3In2Si", "space_group": "Cmcm", "property": "plasma frequency and Fermi velocity", "method": {"name": "r²SCAN", "program": "The DFT code and BoltzTraP2 26.3.1", "known_error": "In our tests on 28 metals, its plasma frequencies missed the measured ones by 13% in the median and were mostly too high, most of all in the magnets Fe and FeSn, at 1.7 and 2.6 times the measured."}, "notes": ["BoltzTraP2 interpolated the bands from 414 irreducible k-points. The sums over the Fermi surface are at 300 K, without spin–orbit coupling. The plasma frequency is Drude's, unscreened. All electrons are taken to have one mean free path λ, which isn't calculated. Correlations that make electrons heavier are left out."], "values": {"plasma_frequency_eV": 5.18, "rms_fermi_velocity_1e5_m_per_s": 8.0, "resistivity_times_mean_free_path_1e-16_ohm_m2": 15.9, "lowest_plasma_frequency_eV": 4.35, "highest_plasma_frequency_eV": 5.61, "resistivity_times_mean_free_path_along_best_axis_1e-16_ohm_m2": 13.2, "resistivity_times_mean_free_path_along_worst_axis_1e-16_ohm_m2": 22.5}, "structure": {"cell": {"a": 11.822, "b": 6.739, "c": 5.516}, "sites": [["Pt", "4a", 0, 0, 0], ["Pt", "8e", 0.3715, 0, 0], ["In", "8g", 0.1843, 0.1546, 0.25], ["Si", "4c", 0, 0.6965, 0.25]], "relaxed_in": "r²SCAN", "starting_structure": "a guess, made by putting other elements into another crystal's structure, and relaxing or resizing it with learned potentials"}, "ground_state": {"method": "r²SCAN", "program": "dft", "energy_above_hull_meV_per_atom": 0, "magnetic_order": "none"}, "notes_on_the_results": {"notes": ["The plasma frequency is 5.61 eV along b, 5.49 along a and 4.35 along c, with a root mean square of 5.18. On their own k-mesh, these sums have 0.29 states per eV and atom at the Fermi level.", "The resistivity times λ is 13.2 × 10⁻¹⁶ Ω m² along b, 14.5 along a and 22.5 along c, with a harmonic mean of 15.9."]}, "run_times": {"this_property": ["r²SCAN single point with band energies, 5 runs (12 atoms, 192 k-points): from 11 s (bands at 68 k-points) to 28 s (bands at 320 k-points) on 16 vCPUs (AMD EPYC), summing to 94 s.", "BoltzTraP2, band interpolation and Boltzmann transport, 3 runs (12 atoms, 6 bands): from 7 s (414 irreducible k-points) to 8 s (173 irreducible k-points) on 4 vCPUs (AMD EPYC), summing to 23 s.", "Together these used 27 vCPU-minutes."]}}